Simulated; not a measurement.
{"film": "amorphous In–Ga–Zn oxide (In:Ga:Zn = 3:1:1)", "defect": "one added O", "series": "Added O atoms in amorphous In–Ga–Zn oxide (In:Ga:Zn = 3:1:1), from site to site", "method": "Plane-wave PAW DFT in our DFT code, at the one k-point (¼, ¼, ¼) and at the film's own fixed lattice. r²SCAN found the structures, with the middle of a smooth cutoff at 330 eV in the searches and then at 540 eV. HSE06, DD-PBE0 and HISS are single points at those structures, at 510 eV. DD-PBE0 has 1/ε∞ = 0.26 of exact exchange, by the film's calculated ε∞, and HISS is a double range-separated hybrid. An even number of electrons was relaxed without spin, and then tested for a lower magnetic state in r²SCAN, but in the hybrids only at a peroxide's saddles with a narrow gap. \"HSE06, relaxed\" is no single point, but has each structure converged again in HSE06. At each charge DFT relaxed starting structures about the site. Where a first round of those gave a form of the wanted sort, with an even number of electrons, a learned potential proposed more. The lowest form of that sort was taken, which needn't be the lowest in the cell. Where hops were searched, it then settled, step by step, into any lower minimum that it reaches with its charge kept, either over less than 0.2 eV or, if that minimum is no hop away, by a way no higher than its lowest hop. The film wasn't annealed about it. At −2 the added O is an oxide ion like the rest, and is taken to be the one that is left over when all O are matched to the perfect film's sites by the least movement. At 0 two O are bonded, as a peroxide. The first starts lay within about 3.5 Å of the chosen O, and were followed wherever they relaxed to. The charge −1, which has one hole within 4.2 Å of the added O, was searched from their forms. A single hole counts as trapped if two atoms have at least 0.45 of its spin in r²SCAN, by Hirshfeld's moments. r²SCAN tends to spread a hole, and to distort the film too little about it. It may find none where a hybrid would, and the hybrids' single points may bind one too weakly. That, or a missed form, would make the correlation energy U too low. So a hole was also relaxed in HSE06 directly, with the metals pushed back from one O near the defect, and the spin set there. It began from r²SCAN's lowest minimum, or from the form with no hole, and r²SCAN's starts may include its result. In \"HSE06, relaxed\", levels and comparisons between sites take the lower of the two forms, unless that hole went over 4.2 Å away. Where it's over 0.1 eV the lower, those comparisons leave out the other methods' values that involve this charge, as a film's means always do. They leave out those values in every method where HSE06's hole didn't stay at the defect, and r²SCAN's lies over 0.2 eV above one that spread or went elsewhere. A hop moves the defect by over 1.5 Å, or changes which anions are bonded to each other. It keeps its charge all the way, and in r²SCAN has a barrier back of at least 0.15 eV. Ways on which the charge leaves for a band weren't aimed at, and don't count. An oxide ion often moves by pushing on the next, so any O within 3 Å of it may make that move. But where the spare's own place moves no more than 1.5 Å, it's called a rearrangement, and isn't ranked among the ion's hops. A peroxide's paths were searched without spin, so a lower one on which its two holes part would be missed. A hop's barrier is r²SCAN's highest saddle over the start, with no zero-point energy or correction for images. Where it has several, those within 0.1 eV of that one were tested too, and some lower ones, as where its prefactor is large. So was every saddle at which a peroxide's bond is over 1.6 Å long, or shared with a third O, as the hybrids raise those. Its rate adds the waiting time over any of them that lengthens the wait by a quarter or more in some method. An untested one may still be the slowest. A rate is along that one way, and counts no time in any minimum but the start. A hop's end may fall further. A single hop may be undone, so these aren't the activation energies of diffusion. Climbing-image nudged elastic bands (NEBs) ran towards the likeliest neighbouring minima. A saddle was sought at each hump, and any that converged was relaxed down both sides, until saddles, or NEBs with no hump, joined the two ends, or a few rounds had run. The lowest hops found are given, with each sort of end in turn. Rates are from harmonic transition-state theory with quantum modes and no thermal expansion, times Skodje and Truhlar's tunnelling factor for a parabolic barrier. A prefactor is one saddle's rate divided by exp(−barrier/kT), so it includes the zero-point energy, which the barrier leaves out. Every method's rate has r²SCAN's prefactor, in which any other mode within 15 cm⁻¹ of zero counts as 15. The modes are the whole cell's, at the lower cutoff. Structures and charges are r²SCAN's. A way that was still unjoined after a few rounds of NEBs was dropped, unless those put it under every joined hop, in which case more were run. In, Ga and Zn count as bonded to O, F or N within 2.65, 2.35 and 2.5 Å, and to Cl within 0.35 more. Two anions are bonded within 2.1 Å, or 2.3 with Cl. A metal's count of O leaves out an added O₂. Its bond to O is broken or made if it passes that length by 0.15 Å on both sides.", "film's_making": "The film is modelled by 8 cubic, periodic and stoichiometric cells of 168 atoms, with no surface and no hydrogen of their own. A learned potential cooled each from a melt, at 10 K/ps from 1,900 to 700 K, at no pressure. r²SCAN relaxed the cells to zero pressure, though a cube keeps a shear stress of about 1 GPa, and aged them: it put a vacancy (neutral, and +2) or a proton at each O, or a hydride beside each metal atom, relaxed, undid that and relaxed again, and kept any form that was over 0.04 eV lower with no O–O or metal–metal bond. A wider search can still find lower ones. A sputtered or ALD film isn't made so, and its structure may differ.", "known_errors": "At 14 sites of seven such defects in two compositions, r²SCAN's search was repeated with about twice the starts and paths. Two, of F and Cl in an O's place, found lower starts and hadn't ended. Of the others' 14 lowest barriers, eight stayed within 0.05 eV, and six fell, by 3 to 23%, so a lower hop is often missed. Converged again in cells four times as large, in r²SCAN at the lower cutoff, 13 barriers moved by 0.06 eV (root mean square; 4% of their mean), and one of them by about 20%. Another, which moves 26 atoms, didn't converge there. At the same structures, 94 r²SCAN barriers, none of them O₂'s, differed in VASP by 0.05 eV (root mean square; 4% of their mean), and the oxide ion's by 9%. Against the RPA at the same structures, 131 barriers of F, Cl, N₂ and the oxide ion differed by 8% in r²SCAN, 4% in HSE06, 5% in DD-PBE0 and 14% in HISS (root mean squares, over their mean of 1.3 eV). But 31 of a peroxide were on average 5% under the RPA's in r²SCAN, and 28% over it in HSE06, 33% in DD-PBE0 and 55% in HISS. These defects' prefactors weren't tested, and nor was the harmonic approximation.", "lab_check": "We know of no measured barrier or rate that is surely this defect's, so these values are unchecked.", "cell": {"atoms": "In42 Ga14 Zn14 O98", "side_Å": 13.04, "film's_density_g/cm³": 6.27}, "site": "cell 6, site 71, an O that was chosen at random, apart from its cell's others", "charges": [{"charge": "−2", "start": {"it_is": "an oxide ion", "its_anions": [{"atom": "O", "its_metals_(and_how_many_O_each_has)": "In at 2.07 Å (5 O), In at 2.11 Å (5 O), In at 2.13 Å (5 O)", "Bader_charge_e": -1.3}]}, "other_charges'_lowest_forms,_with_electrons_at_the_conduction_edge": {"0": {"away_Å": 5.0, "over_this_start,_with_that_move_but_no_barrier_eV": {"r²SCAN": 1.19, "HSE06": 1.36, "DD-PBE0": 2.04, "HISS": 2.12, "HSE06, relaxed": 1.43}}, "−1": {"away_Å": 0.0, "over_this_start,_with_that_move_but_no_barrier_eV": {"HSE06, relaxed": 1.42}}}, "search": "43 relaxations at neighbouring places, 28 NEBs and 30 saddles, some of which may be the same", "hops": [{"hop": "the spare oxide ion moves on", "the_spare's_place_moves,_whichever_O_takes_it,_by_Å": 1.95, "saddles_on_the_way": 2, "film's_change": {"furthest_move": "O by 1.95 Å", "move_over_0.5_Å": "8 O and 1 In", "bonds_broken": "3 In–O and 1 Zn–O", "bonds_made": "5 In–O and 1 Zn–O"}, "saddle": {"its_unstable_mode_moves_most": "O", "moving_O's_metals": "In at 2.05 Å (5 O), In at 2.13 Å (6 O), In at 2.15 Å (6 O)", "atoms_within_3.5_Å_of_the_moving_O_xyz": "O 0.00 0.00 0.00; In -1.87 -0.79 0.29; In 2.01 -0.40 0.57; In 0.00 1.08 -1.86; O -2.06 0.75 -1.22; O 1.00 0.00 2.35; O 2.23 0.55 -1.35; In -1.42 2.19 0.61; O 0.03 2.75 -0.64; O 2.05 -2.23 -0.49; O -1.42 -1.85 2.11; O -1.80 -2.67 -0.59; In 0.58 -1.98 2.77", "imaginary_wavenumber_cm⁻¹": 108}, "end": {"it_is": "an oxide ion", "its_anions": [{"atom": "O", "its_metals_(and_how_many_O_each_has)": "In at 2.08 Å (5 O), In at 2.18 Å (6 O), In at 2.19 Å (6 O)", "Bader_charge_e": -1.3}]}, "end_over_the_start_eV": {"r²SCAN": 0.72, "HSE06": 0.68, "DD-PBE0": 0.68, "HISS": 0.74, "HSE06, relaxed": 0.69}, "barrier_eV": {"r²SCAN": 1.09, "HSE06": 1.07, "DD-PBE0": 1.07, "HISS": 1.12, "HSE06, relaxed": 1.07}, "barrier's_range_across_methods": {"eV": 0.05, "percent_of_their_mean": 4}, "zero-point_change_eV": 0.0, "rates": {"100 °C": {"prefactor_THz": 0.3, "log10_of_the_rate_per_second": {"r²SCAN": -3.3, "HSE06": -3.0, "DD-PBE0": -3.0, "HISS": -3.6, "HSE06, relaxed": -3.0}, "range_in_decades": 0.7}, "250 °C": {"prefactor_THz": 0.31, "log10_of_the_rate_per_second": {"r²SCAN": 1.0, "HSE06": 1.2, "DD-PBE0": 1.2, "HISS": 0.7, "HSE06, relaxed": 1.2}, "range_in_decades": 0.5}, "400 °C": {"prefactor_THz": 0.31, "log10_of_the_rate_per_second": {"r²SCAN": 3.3, "HSE06": 3.5, "DD-PBE0": 3.5, "HISS": 3.1, "HSE06, relaxed": 3.5}, "range_in_decades": 0.4}}}, {"hop": "the spare oxide ion moves on", "the_spare's_place_moves,_whichever_O_takes_it,_by_Å": 5.25, "saddles_on_the_way": 2, "film's_change": {"furthest_move": "O by 2.38 Å", "move_over_0.5_Å": "7 O, 1 Ga and 1 In", "bonds_broken": "4 In–O, 1 Ga–O and 1 Zn–O", "bonds_made": "5 In–O, 1 Ga–O and 1 Zn–O"}, "saddle": {"its_unstable_mode_moves_most": "Ga", "moving_O's_metals": "In at 2.16 Å (6 O), In at 2.18 Å (6 O), In at 2.33 Å (6 O)", "atoms_within_3.5_Å_of_the_moving_O_xyz": "O 0.00 0.00 0.00; In -0.69 1.09 1.73; In 1.85 -1.03 -0.50; In -1.66 -1.62 0.26; Ga -0.35 -0.08 -2.41; O 0.39 -2.60 -0.09; O -2.45 -0.01 1.34; O 1.44 -0.11 -2.40; O -1.76 -1.22 -1.84; O 1.54 2.70 0.38; O -1.44 2.75 0.55; O 1.36 0.89 2.79; O 3.45 0.10 0.21", "imaginary_wavenumber_cm⁻¹": 159}, "end": {"it_is": "an oxide ion", "its_anions": [{"atom": "O", "its_metals_(and_how_many_O_each_has)": "Ga at 1.86 Å (4 O), In at 2.18 Å (6 O), In at 2.25 Å (6 O)", "Bader_charge_e": -1.3}]}, "end_over_the_start_eV": {"r²SCAN": 0.73, "HSE06": 0.89, "DD-PBE0": 0.91, "HISS": 1.19, "HSE06, relaxed": 0.89}, "barrier_eV": {"r²SCAN": 1.3, "HSE06": 1.48, "DD-PBE0": 1.5, "HISS": 1.81, "HSE06, relaxed": 1.48}, "barrier's_range_across_methods": {"eV": 0.51, "percent_of_their_mean": 34}, "zero-point_change_eV": -0.08, "rates": {"100 °C": {"prefactor_THz": 25.0, "log10_of_the_rate_per_second": {"r²SCAN": -4.2, "HSE06": -6.6, "DD-PBE0": -6.9, "HISS": -11.0, "HSE06, relaxed": -6.5}, "range_in_decades": 6.9}, "250 °C": {"prefactor_THz": 18.0, "log10_of_the_rate_per_second": {"r²SCAN": 0.7, "HSE06": -1.0, "DD-PBE0": -1.2, "HISS": -4.2, "HSE06, relaxed": -1.0}, "range_in_decades": 4.9}, "400 °C": {"prefactor_THz": 15.0, "log10_of_the_rate_per_second": {"r²SCAN": 3.5, "HSE06": 2.1, "DD-PBE0": 1.9, "HISS": -0.4, "HSE06, relaxed": 2.1}, "range_in_decades": 3.8}}}], "barriers_of_the_other_hops_that_were_found,_in_r²SCAN_at_the_lower_cutoff_eV": [1.37, 1.92, 2.04], "notes": ["While its hops were searched, it settled 0.45 eV under the first search's lowest form, in r²SCAN, and they start from there."]}, {"charge": "0", "start": {"it_is": "a peroxide ion", "bonds": ["O–O at 1.470 Å"], "its_anions": [{"atom": "O", "its_metals_(and_how_many_O_each_has)": "Ga at 1.89 Å (4 O), In at 2.23 Å (6 O)", "Bader_charge_e": -0.75}, {"atom": "O", "its_metals_(and_how_many_O_each_has)": "Zn at 2.03 Å (6 O), In at 2.24 Å (5 O)", "Bader_charge_e": -0.67}]}, "other_charges'_lowest_forms,_with_electrons_at_the_conduction_edge": {"−1": {"away_Å": 5.0, "over_this_start,_with_that_move_but_no_barrier_eV": {"HSE06, relaxed": -0.02}}, "−2": {"away_Å": 5.0, "over_this_start,_with_that_move_but_no_barrier_eV": {"r²SCAN": -1.19, "HSE06": -1.36, "DD-PBE0": -2.04, "HISS": -2.12, "HSE06, relaxed": -1.43}}}, "search": "36 relaxations at neighbouring places, 14 NEBs and 17 saddles, some of which may be the same", "hops": [{"hop": "the O–O bond passes to another pair of O", "saddles_on_the_way": 1, "film's_change": {"furthest_move": "O by 1.87 Å", "move_over_0.5_Å": "3 O", "bonds_broken": "1 Zn–O", "bonds_made": "1 Zn–O"}, "saddle": {"its_unstable_mode_moves_most": "O", "bonds": ["O–O at 1.914 Å", "O–O at 2.028 Å"], "its_anions": [{"atom": "O", "its_metals_(and_how_many_O_each_has)": "Ga at 1.87 Å (4 O), In at 2.25 Å (6 O), Zn at 2.26 Å (6 O)", "Bader_charge_e": -1.06}, {"atom": "O", "its_metals_(and_how_many_O_each_has)": "In at 2.17 Å (6 O), In at 2.17 Å (6 O), In at 2.18 Å (5 O)", "Bader_charge_e": -1.06}, {"atom": "O", "its_metals_(and_how_many_O_each_has)": "Zn at 2.15 Å (6 O), In at 2.17 Å (5 O), In at 2.22 Å (6 O)", "Bader_charge_e": -0.66}], "moving_O's_metals": "Zn at 2.15 Å (6 O), In at 2.17 Å (5 O), In at 2.22 Å (6 O)", "atoms_within_3.5_Å_of_the_moving_O_xyz": "O 0.00 0.00 0.00; O -1.86 0.36 -0.26; O 1.78 -0.26 0.93; Zn -0.92 -1.37 -1.38; In 0.35 2.14 -0.14; In 0.05 -0.01 2.22; O -0.65 1.96 1.67; O 0.26 -2.79 -0.54; O -1.30 -1.66 1.93; O -0.02 -0.22 -2.85; O 2.12 1.86 -1.17; In 2.34 -2.22 0.18; O -0.77 2.88 -1.74; O -2.61 -2.23 -0.39; O 2.95 -0.94 -1.53; In -3.15 -0.84 1.14", "imaginary_wavenumber_cm⁻¹": 331}, "end": {"it_is": "a peroxide ion", "bonds": ["O–O at 1.495 Å"], "its_anions": [{"atom": "O", "its_metals_(and_how_many_O_each_has)": "In at 2.19 Å (6 O), In at 2.20 Å (5 O)", "Bader_charge_e": -0.71}, {"atom": "O", "its_metals_(and_how_many_O_each_has)": "In at 2.14 Å (5 O), In at 2.22 Å (5 O)", "Bader_charge_e": -0.71}]}, "end_over_the_start_eV": {"r²SCAN": 0.36, "HSE06": 0.51, "DD-PBE0": 0.52, "HISS": 0.71, "HSE06, relaxed": 0.49}, "barrier_eV": {"r²SCAN": 1.29, "HSE06": 1.8, "DD-PBE0": 1.84, "HISS": 2.23, "HSE06, relaxed": 1.79}, "barrier's_range_across_methods": {"eV": 0.94, "percent_of_their_mean": 53}, "zero-point_change_eV": -0.08, "rates": {"100 °C": {"prefactor_THz": 140.0, "log10_of_the_rate_per_second": {"r²SCAN": -3.3, "HSE06": -10.1, "DD-PBE0": -10.7, "HISS": -16.0, "HSE06, relaxed": -10.0}, "range_in_decades": 12.7}, "250 °C": {"prefactor_THz": 100.0, "log10_of_the_rate_per_second": {"r²SCAN": 1.6, "HSE06": -3.3, "DD-PBE0": -3.7, "HISS": -7.5, "HSE06, relaxed": -3.2}, "range_in_decades": 9.1}, "400 °C": {"prefactor_THz": 86.0, "log10_of_the_rate_per_second": {"r²SCAN": 4.3, "HSE06": 0.5, "DD-PBE0": 0.1, "HISS": -2.8, "HSE06, relaxed": 0.6}, "range_in_decades": 7.0}}}], "barriers_of_the_other_hops_that_were_found,_in_r²SCAN_at_the_lower_cutoff_eV": [1.34, 1.6, 1.65, 1.92, 2.2, 2.41], "notes": ["In r²SCAN, HSE06, DD-PBE0, HISS and relaxed HSE06, another charge's lowest form lies under the top of every hop that was found, so it may sooner change its charge in a film that has free electrons. Doing so in place may take more."]}], "note_on_the_runs": "A run of rough relaxations has up to four, with the time of all and the steps of the longest.", "run_times": ["rough r²SCAN relaxations of a search, in our DFT code, 21 runs (169 atoms): 217 to 2,579 s each on 4 vCPUs (AMD EPYC, Intel Xeon).", "rough r²SCAN bands, with their saddles and descents, in our DFT code, 42 runs (169 atoms): 237 to 11,150 s each on 4 vCPUs (AMD EPYC, Intel Xeon).", "r²SCAN saddle search and single point, in our DFT code, 3 runs (169 atoms): 249 to 448 s each on 8 vCPUs (AMD EPYC, Intel Xeon).", "single points in HSE06, DD-PBE0, HISS, with the search for lower states, in our DFT code, 6 runs (169 atoms): 39 to 56 s each on one H100.", "HSE06 saddle search and single point, in our DFT code, 3 runs (169 atoms): 30 to 35 s each on one H100.", "r²SCAN relaxation and single point, in our DFT code, 3 runs (169 atoms): 210 to 297 s each on 8 vCPUs (AMD EPYC).", "HSE06 relaxation and single point, in our DFT code, 3 runs (169 atoms): 24 to 26 s each on one H100.", "the whole cell's rough r²SCAN force constants, by finite differences, in our DFT code, 5 runs (169 atoms): 190 to 222 s each on one H100."]}